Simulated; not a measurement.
{"property": "nucleation of a metal on a surface: a small cluster, flat against heaped", "metal": "Pd", "atoms": 5, "substrate": "hydroxylated monoclinic HfO₂(-111), with 2.3 terminal OH and 2.3 bridging OH per nm²", "series": ["Pd clusters on hydroxylated monoclinic HfO₂(-111), with 2.3 terminal OH and 2.3 bridging OH per nm², by the number of atoms", "Clusters of 5 atoms on hydroxylated monoclinic HfO₂(-111), with 2.3 terminal OH and 2.3 bridging OH per nm², by the metal", "Clusters of 5 Pd atoms, by the substrate"], "slab": "The slab was cut from the bulk crystal, with 3 trilayers, of which the lowest is held. Water was split on it, at places that were sought with the learned potential PET-MAD and ranked in r²SCAN+rVV10. Its back has the same ending, which is held too. Its cell has 126 atoms. A terminal OH can lean over to bridge two Hf at almost no change of energy, so an adsorbate can move it. On the like face of ZrO₂ every OH is bridging.", "method": "Plane-wave PAW DFT, with a dipole correction, a 2×2 k-mesh and 0.03 eV of Gaussian smearing, from which the energies are extrapolated to none. r²SCAN+rVV10 (cutoff 570 eV) chose the structures. PBEsol (510 eV) and rev-vdW-DF2 (510 eV) relaxed those again wherever they give a value, with no wider search. All are on r²SCAN+rVV10's lattice. In the DFT code each final energy had a search for lower electronic states with collinear spins, which doesn't try every magnetic order. There is no spin–orbit, zero-point or thermal term, and no vibrations were calculated. The free atom is in each method's lowest state, which needn't be the real atom's.", "search": "The learned potentials PET-MAD-S v1.6.0 and PET-OMat-S v1.0.0 (with D3) and a third one relaxed 490 random, grown and altered starts, and any that split or came within 4.3 Å of its periodic image was dropped. r²SCAN+rVV10 at 450 eV on a 1×1 k-mesh shifted off Γ began to relax 22 of their low structures, and went on with 6, of which 4 had the full settings. A potential also chose some of the relaxations' steps, but every structure here ends on DFT's own forces (at most 0.06 eV/Å, or 0.08 in the other relaxed methods).", "definitions": "A cluster is heaped if an atom sits on top of others, or stands over 1.2 Å above one and clearly further from the slab, so an upright one counts. Any other is called flat, and can be tilted, puckered or even three-dimensional. Either may be a saddle. One under which a bond of the slab has parted counts apart, as reacted. Reactions, alloying and defects weren't searched for. But for their difference, the energies are of the lower of flat and heaped, and a positive binding is a gain.", "known_errors": "This method missed our own marks against measurements. In r²SCAN+rVV10, dimers' binding on metals had a median error of 47% (0.09 eV; always guessing the measured median gives 34%), too strong in 6 of 14, with the right sign in 10 of 11 changes over 0.1 eV. Lone atoms' binding, nearly all on metals, had a median error of 26% (0.53 eV; always guessing the measured median gives 15%), too strong in 21 of 26, with the right sign in 48 of 62 changes over 0.1 eV. Whether the flat cluster of six is the lower gave the observed wetting in 50 of 59 pairs, and wrongly said 'wets' in 9 and 'does not wet' in 0, while guessing that metals alone are wetted gets 50. No nitride, silica or passivated face was among these. A search of twice the effort from another seed, on 25 random pairs of this sort, ended over 0.1 eV lower for 8 of 129 structures and as much higher for 1 (by at most 1.2 eV, or 11% of that one's binding against free atoms). It found 6 forms that the first hadn't, and missed 3. With a denser mesh (and a metal one layer thicker) or a wider sheet, the binding per atom of 12 clusters of four against free atoms moved by at most 0.09 eV (2%). Heaped less flat moved by at most 0.11 eV (10% of its mean size), but for one case whose new search missed the lowest heap, by 2.0 eV.", "doubts": ["Bulk Pd is magnetic in r²SCAN+rVV10, which the real metal isn't.", "Some of these results are doubtful; see the notes after them."], "energies_eV": {"heaped less flat, for the whole cluster (positive if flat is lower)": {"r²SCAN+rVV10": -0.68}, "binding per atom, against lone adatoms": {"r²SCAN+rVV10": 0.16, "PBEsol": 0.18, "rev-vdW-DF2": 0.16}, "binding of the last atom, against a lone adatom": {"r²SCAN+rVV10": 0.32, "PBEsol": 0.56, "rev-vdW-DF2": 0.39}, "energy per atom over the bulk metal": {"r²SCAN+rVV10": 1.55, "PBEsol": 1.59, "rev-vdW-DF2": 1.49}, "binding per atom, against free atoms": {"r²SCAN+rVV10": 2.89, "PBEsol": 2.86, "rev-vdW-DF2": 2.53}, "binding against two clusters, of 3 and 2 atoms": {"r²SCAN+rVV10": 1.59, "PBEsol": 1.9, "rev-vdW-DF2": 1.65}}, "agreement_on_the_sign": {"binding per atom, against lone adatoms": "all 3 methods agree"}, "changes_of_form": ["In PBEsol the flat cluster reacted with the surface.", "In rev-vdW-DF2 the flat cluster became heaped."], "structures_in_r²SCAN+rVV10": {"surface_cell_ang": [[11.87, 0.0], [-4.94, 11.03]], "flat": {"shape": "planar", "raised_atoms": 0, "distances_between_neighbours_ang": [2.54, 2.56, 2.58, 2.61, 2.62, 2.64, 2.74], "each_atom's_nearest_in_the_slab_ang": ["O 2.18", "O 2.10", "O 2.17, H 2.28", "Hf 2.67, O 2.72, H 2.78", "O 2.19, H 2.41"], "heights_over_the_clean_slab's_highest_atom_but_H_ang": [0.91, 1.02, 0.55, 1.13, 0.43], "largest_move_of_a_slab_atom_but_H_ang": 0.25, "bader_charge_e": 0.03, "atoms'_Hirshfeld_moments_muB": [-0.5, 0.2, 0.1, 0.2, 0.1], "moment_of_the_cell_muB": 0.0, "highest_filled_and_lowest_empty_level_on_the_mesh_from_the_vacuum_eV": [-4.76, -4.19], "binding_within_the_cluster_lifted_off_and_frozen_eV": 8.55, "binding_of_that_frozen_cluster_to_the_slab_eV": 5.2, "distance_to_its_periodic_image_ang": 7.7, "atoms_from_its_middle_ang": ["Pd -0.85 0.51 0.10", "Pd 1.77 0.36 0.21", "Pd 0.76 2.69 -0.26", "Pd 0.39 -1.78 0.32", "Pd -2.07 -1.78 -0.38"], "nearest_slab_atoms_ang": ["O 3.61 0.04 -0.73", "O 0.24 3.89 -1.99", "O -0.56 0.17 -2.02", "O -2.64 -3.87 -0.72", "H -1.42 3.34 -0.24", "H -1.81 -4.18 -0.34", "Hf 0.75 1.67 -2.66", "Hf 0.51 -1.74 -2.34", "O -3.58 -1.39 -2.59", "O 2.33 -2.57 -1.42", "H 4.44 0.03 -0.23", "H 2.85 -1.88 -0.97", "H -2.89 2.01 -1.08", "Hf -2.42 -3.24 -2.75", "O 1.82 -0.14 -2.76", "O -3.38 1.20 -1.44", "O -2.19 3.47 -0.82", "O 2.75 2.27 -2.63", "O -0.36 -3.71 -2.21", "O 2.89 4.85 -1.44", "Hf -2.35 0.16 -3.06", "O -1.23 -1.66 -3.62"]}, "heaped": {"shape": "three-dimensional", "raised_atoms": 1, "distances_between_neighbours_ang": [2.52, 2.52, 2.55, 2.6, 2.6, 2.61, 2.75, 2.9], "each_atom's_nearest_in_the_slab_ang": ["O 2.36, O 2.39, O 2.67", "H 3.53", "O 2.21", "O 2.08", "O 2.16"], "heights_over_the_clean_slab's_highest_atom_but_H_ang": [0.35, 2.7, 0.77, 1.26, 0.18], "largest_move_of_a_slab_atom_but_H_ang": 0.44, "bader_charge_e": 0.02, "atoms'_Hirshfeld_moments_muB": [0.6, 0.6, 0.4, 0.4, 0.0], "moment_of_the_cell_muB": 2.0, "highest_filled_and_lowest_empty_level_on_the_mesh_from_the_vacuum_eV": [-4.6, -4.04], "binding_within_the_cluster_lifted_off_and_frozen_eV": 9.32, "binding_of_that_frozen_cluster_to_the_slab_eV": 5.1, "distance_to_its_periodic_image_ang": 7.6, "atoms_from_its_middle_ang": ["Pd -0.39 1.10 -0.70", "Pd -0.84 0.30 1.65", "Pd -1.97 -0.92 -0.28", "Pd 0.74 -1.05 0.20", "Pd 2.46 0.58 -0.87"], "nearest_slab_atoms_ang": ["O 1.65 -2.45 -1.04", "O 3.57 1.95 -2.12", "O -2.74 -1.88 -2.11", "O 0.69 2.97 -1.66", "O -1.86 1.87 -2.42", "H 2.59 -2.48 -0.79", "O 0.49 0.37 -3.11", "H -3.38 1.43 -0.52", "Hf -1.48 -0.25 -2.91", "Hf 4.63 0.02 -2.64", "Hf 1.80 1.92 -3.31", "Hf 1.67 -1.46 -2.97", "O 2.92 0.12 -3.89", "H 1.23 3.71 -1.25", "H 0.65 -3.82 -1.24", "O 3.76 -1.93 -2.44", "O -0.32 -2.04 -2.87", "H -5.00 0.00 -1.26"]}}, "lone_adatom": {"binding_against_the_free_atom_eV": {"r²SCAN+rVV10": 2.72, "PBEsol": 2.68, "rev-vdW-DF2": 2.37}, "in_r²SCAN+rVV10": {"each_atom's_nearest_in_the_slab_ang": ["O 2.12, O 2.12"], "heights_over_the_clean_slab's_highest_atom_but_H_ang": [0.06], "largest_move_of_a_slab_atom_but_H_ang": 0.81, "bader_charge_e": 0.03, "atoms'_Hirshfeld_moments_muB": [0.0], "moment_of_the_cell_muB": 0.0, "highest_filled_and_lowest_empty_level_on_the_mesh_from_the_vacuum_eV": [-5.51, -2.11]}}, "free_atom's_unpaired_electrons": {"r²SCAN+rVV10": 0.0, "PBEsol": 0.0, "rev-vdW-DF2": 0.0, "HSE06+D3(BJ)": 0.0}, "bulk_metal_cohesive_energy_eV": {"r²SCAN+rVV10": 4.44, "PBEsol": 4.44, "rev-vdW-DF2": 4.02}, "clean_slab_in_r²SCAN+rVV10": {"band_edges_from_the_vacuum_on_a_2x2_mesh_through_Gamma_eV": [-7.01, -2.15]}, "other_runs": "Those of the lone adatom, the clean slab and the other references are in this pair's record of two atoms, and each smaller cluster's in its own.", "notes_on_the_results": {"doubts": ["Under the heaped cluster of 4, a slab atom over 4.5 Å away moved by 0.4 Å, so its energy may include a change of the surface itself."]}, "run_times": ["relaxations with a learned potential, and not DFT, 5 runs (131 atoms): 1 to 44 s each on one shared H100.", "search for a cluster's structures on the learned potential PET-MAD-S v1.6.0 (131 atoms): 1,216 s on 8 vCPUs (AMD EPYC).", "search for a cluster's structures on the learned potential PET-OMat-S v1.0.0 (131 atoms): 1,179 s on 8 vCPUs (Intel Xeon).", "r²SCAN+rVV10 points of a first look at a cluster, in the DFT code, 11 runs (131 atoms): 14 to 19 s each on one H100.", "r²SCAN+rVV10 points of a first look at a cluster (first steps chosen on PET-MAD-S v1.6.0, corrected to them), in the DFT code, 6 runs (131 atoms): 23 to 41 s each on one H100.", "r²SCAN+rVV10 points of a first look at a cluster (first steps chosen on PET-OMat-S v1.0.0, corrected to them), in the DFT code, 5 runs (131 atoms): 23 to 35 s each on one H100.", "r²SCAN+rVV10 points that relax a cluster (first steps chosen on PET-OMat-S v1.0.0, corrected to them), in the DFT code (131 atoms): 50 s on one H100.", "r²SCAN+rVV10 points that relax a cluster (first steps chosen on PET-MAD-S v1.6.0, corrected to them), in the DFT code, 2 runs (131 atoms): 36 to 41 s each on one H100.", "r²SCAN+rVV10 points that relax a cluster, in the DFT code, 3 runs (131 atoms): 11 to 20 s each on one H100.", "r²SCAN+rVV10 points that relax a cluster, with the search for lower states (first steps chosen on PET-MAD-S v1.6.0, corrected to them), in the DFT code (131 atoms): 65 s on one H100.", "r²SCAN+rVV10 points that relax a cluster, with the search for lower states (first steps chosen on PET-OMat-S v1.0.0, corrected to them), in the DFT code (131 atoms): 154 s on one H100.", "r²SCAN+rVV10 points that relax a cluster, with the search for lower states, in the DFT code, 2 runs (131 atoms): 77 to 87 s each on one H100.", "PBEsol points that relax a cluster, with the search for lower states (first steps chosen on PET-MAD-S v1.6.0, corrected to them), in the DFT code (131 atoms): 135 s on one H100.", "rev-vdW-DF2 points that relax a cluster, with the search for lower states (first steps chosen on PET-MAD-S v1.6.0, corrected to them), in the DFT code (131 atoms): 78 s on one H100.", "r²SCAN+rVV10 single points of a cluster lifted off its slab, with the search for lower states, in the DFT code, 2 runs (5 atoms): 11 to 14 s each on one H100.", "PBEsol points that relax a cluster, with the search for lower states, in the DFT code (131 atoms): 66 s on one H100.", "rev-vdW-DF2 points that relax a cluster, with the search for lower states, in the DFT code (131 atoms): 51 s on one H100."]}